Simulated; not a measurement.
{"material": "Fm-3m VN(100) on Fm-3m Mg₂Ge(110)", "family": "metals on semiconductors and insulators", "design": {"substrate": "Mg2Ge", "film": "VN", "fit": 1}, "method": "One abrupt interface between two stoichiometric slabs in vacuum, at 0 K, with the film strained to the substrate. Indices are on the axes of each space group's standard setting. Each crystal was relaxed beforehand in r²SCAN+rVV10 in VASP. The learned potential PET-MAD ranked its faces and endings, and with D3 chose the arrangement, and but for magnetic metals and some other magnets set the film's thinning and inner displacements and each slab's far face, which DFT holds as they are. r²SCAN+rVV10 in our DFT code (PAW, 480 eV, dipole correction) relaxed up to 6 Å on each side of the interface, and the same atoms of each slab alone, for up to three pairs of endings. The values are those of the pair with the highest work of separation less the cost of its two cuts, which is the potential's less what the bare slabs gain in DFT. Band edges are those of the unstrained bulk crystals in HSE06, plus any spin–orbit shift from r²SCAN in VASP, lined up by the atoms' potentials in each slab's middle, and followed to the interface along any field there.", "check_against_measurements": {"summary": "The barriers were compared with published measurements on 249 pairs, whatever face was measured and with a pair's two barriers related by its measured gap, and were 0.45 eV off for electrons and 0.53 for holes (root mean square), with the largest misses on wide gaps. Their differences between two substrates under one metal beat predicting none, though for electrons only narrowly without the gaps of over 5 eV, but those between two metals on one substrate didn't: they were 0.44 eV off against 0.38, though 70% of those measured at 0.2 eV or more had the right sign. The works were compared with those of 62 pairs, mostly from liquid drops on ceramics or glass and then raised by 28% (the median by which the solid metals' calculated surface energies exceed their liquids' measured surface tensions), and were 0.76 J/m² too high on average, most of all on nitrides, SiC and diamond, and their differences were worse than predicting none (1.04 against 0.54 J/m²). The dipole is unchecked. Where two metals' barriers were calculated to differ by 0.65 eV or more, the measured difference was typically a third of that, so a ranking of metals is the calculation's, and may not hold in real contacts. The 25 electron barriers that were calculated at 0.6 eV or less, with 1.5 eV or more for holes, were 0.5 eV too low on average. About a fifth of the library was added after this comparison: most of its magnets, ordered alloys and semimetals, every crystal of over 24 atoms, and those with Pr, Nd or a noble gas. Eleven electron barriers with those metals, seven of them Cr's, were then 0.77 eV off, or 0.43 without Cr on BN, which was 2.2 eV too low. Three more were stopped unfinished.", "properties": {"electron barrier": {"bar": "missed, with an error in a change of substrate of 0.63 eV, against a bar of 0.40 and 1.31 for predicting no change", "least_change_taken_as_resolved": "0.65 eV"}, "hole barrier": {"bar": "missed, with an error in a change of substrate of 0.80 eV, against a bar of 0.40 and 1.71 for predicting no change", "least_change_taken_as_resolved": "0.8 eV"}}, "failed": {"a barrier's change between two metals on one substrate": "an error of 0.44 eV, against a bar of 0.40 and 0.38 for predicting no change", "work of separation": "an error in a change of 1.04 J/m², against a bar of 0.45 and 0.54 for predicting no change"}}, "known_limit": "Against measurements of liquid metals on crystals with a gap, this method's works of separation did worse than predicting no change. They are those of ideal, clean faces, and can be many times the measured ones, above all on diamond, SiC and nitrides. Our DFT code often warns that a k-mesh, which is shifted off Γ, lacks the crystal's symmetry. For 107 bulk crystals with that warning, the HSE06 gaps were within 0.1 eV of VASP's. Its effect on the slabs is untested.", "warnings": ["VN is taken to have no magnetic order, and so has no spin here, whether or not r²SCAN would give it a moment.", "Nothing tests how far the two crystals would react in time, or whether this interface could be grown. Other faces, endings or oxygen contents can give very different values."], "substrate": {"formula": "Mg2Ge", "space_group": "Fm-3m", "lattice_lengths_A": [6.343, 6.343, 6.343], "face": "(110)", "cells_in_the_ending": 1, "outer_planes_before_relaxing": "Mg₂Ge, Mg₂Ge at 2.2 Å", "on_the_relaxed_bare_face": "each element's outermost atom lies at a depth of 0.0 Å for Ge and 0.1 Å for Mg", "hse06_gap_eV": 0.42, "r2scan_rvv10_gap_without_spin_orbit_coupling_eV": 0.39, "spin_orbit_coupling_included": true, "bare_ionisation_energy_eV": 4.12, "bare_electron_affinity_eV": 3.69}, "film": {"formula": "VN", "space_group": "Fm-3m", "lattice_lengths_A": [4.099, 4.099, 4.099], "face": "(100)", "cells_in_the_ending": 1, "outer_planes_before_relaxing": "VN, VN at 2.0 Å", "on_the_relaxed_bare_face": "each element's outermost atom lies at a depth of 0.0 Å for N and 0.3 Å for V", "note": "The lattice lengths are the unstrained crystal's, and the bare levels the strained film's.", "bare_work_function_eV": 3.67}, "fit": "10 cells of VN(100) on 3 of Mg₂Ge(110), with [01-3] along [001], in 85.3 Å² and 210 atoms; the film is strained by +3.8% and −2.1% in the plane and −0.2% along its normal", "values": {"electron_barrier_eV": 0.22, "hole_barrier_eV": 0.2, "work_of_separation_J_per_m2": 1.08, "shortest_distance_across_A": 2.19, "interface_dipole_eV": -0.25}, "standard_errors": {}, "definitions": {"electron_barrier_eV": "The substrate's conduction edge less the Fermi level.", "hole_barrier_eV": "The Fermi level less the substrate's valence edge.", "work_of_separation_J_per_m2": "The energy to part the interface into two relaxed slabs, with the film still strained.", "shortest_distance_across_A": "The shortest distance between an atom of the substrate and one of the film.", "interface_dipole_eV": "How far joining raises the film's levels against the substrate's, from where a common vacuum level puts them."}, "search": ["the learned potential PET-MAD, with D3's dispersion, relaxed 32 placings, and has a work of separation of 1.17 J/m² for this one", "Mg₂Ge ends, before relaxing and in one cell of its face, in Mg₂Ge, Mg₂Ge at 2.2 Å", "VN ends, before relaxing and in one cell of its face, in VN, VN at 2.0 Å"], "other_endings": [], "bonding": "shortest distance across 2.19 Å (N–Mg, the film's atom first); contacts within 1.17 times their covalent radii and 0.7 Å of both atoms' shortest: N–Mg 4.7 per nm² at 2.19–2.34 Å, V–Ge 5.9 per nm² at 2.71–3.13 Å, V–Mg 3.5 per nm² at 2.93–3.03 Å", "structure": {"cell_A": [[0.0, 6.342, 0.0], [-13.454, 0.0, 0.0], [0.0, 0.0, 46.08]], "symbols": "Mg Mg Ge Mg Mg Ge Mg Mg Ge Mg Mg Ge Mg Mg Ge Mg Mg Ge Mg Mg Ge Mg Mg Ge Mg Mg Ge Mg Mg Ge Mg Mg Ge Mg Mg Ge Mg Mg Ge Mg Mg Ge Mg Mg Ge Mg Mg Ge Mg Mg Ge Mg Mg Ge Mg Mg Ge Mg Mg Ge Mg Mg Ge Mg Mg Ge Mg Mg Ge Mg Mg Ge Mg Mg Ge Mg Mg Ge Mg Mg Ge Mg Mg Ge Mg Mg Ge Mg Mg Ge V N V N V N V N V N V N V N V N V N V N V N V N V N V N V N V N V N V N V N V N V N V N V N V N V N V N V N V N V N V N V N V N V N V N V N V N V N V N V N V N V N V N V N V N V N V N V N V N V N V N V N V N V N V N V N V N V N V N V N V N", "substrate_atoms": 90, "positions_from_the_learned_potential_A": [[-8.97, 4.63, 6.69], [-8.97, 1.71, 6.69], [-6.73, 3.17, 6.6], [-6.73, 1.61, 8.85], [-6.73, 4.73, 8.84], [-8.97, 0.0, 8.81], [-8.97, 4.76, 11.11], [-8.97, 1.59, 11.11], [-6.73, 3.17, 11.11], [-6.73, 1.59, 13.35], [-6.73, 4.76, 13.35], [-8.97, 0.0, 13.35], [-8.97, 4.76, 15.6], [-8.97, 1.59, 15.6], [-6.73, 3.17, 15.6], [-6.73, 1.59, 17.84], [-6.73, 4.76, 17.84], [-8.97, 0.0, 17.84], [-8.97, 4.76, 20.08], [-8.97, 1.59, 20.08], [-6.73, 3.17, 20.08], [-6.71, 1.58, 22.32], [-6.74, 4.75, 22.33], [-8.96, 0.01, 22.3], [-8.96, 4.76, 24.55], [-8.9, 1.61, 24.51], [-6.72, 3.16, 24.65], [-6.61, 1.54, 26.96], [-6.86, 4.76, 26.9], [-8.97, 0.02, 26.66], [-4.48, 4.63, 6.69], [-4.48, 1.71, 6.69], [-2.24, 3.17, 6.6], [-2.24, 1.61, 8.85], [-2.24, 4.73, 8.84], [-4.48, 0.0, 8.81], [-4.48, 4.76, 11.11], [-4.48, 1.59, 11.11], [-2.24, 3.17, 11.11], [-2.24, 1.59, 13.35], [-2.24, 4.76, 13.35], [-4.48, 0.0, 13.35], [-4.48, 4.76, 15.6], [-4.48, 1.59, 15.6], [-2.24, 3.17, 15.6], [-2.24, 1.59, 17.84], [-2.24, 4.76, 17.84], [-4.48, 0.0, 17.84], [-4.48, 4.76, 20.08], [-4.48, 1.59, 20.08], [-2.24, 3.17, 20.08], [-2.26, 1.57, 22.31], [-2.24, 4.76, 22.33], [-4.49, 6.33, 22.3], [-4.55, 4.72, 24.52], [-4.5, 1.55, 24.57], [-2.26, 3.15, 24.57], [-2.27, 1.82, 26.94], [-2.21, 5.03, 26.49], [-4.5, 6.29, 26.7], [-13.45, 4.63, 6.69], [-13.45, 1.71, 6.69], [-11.21, 3.17, 6.6], [-11.21, 1.61, 8.85], [-11.21, 4.73, 8.84], [-13.45, 0.0, 8.81], [0.0, 4.76, 11.11], [0.0, 1.59, 11.11], [-11.21, 3.17, 11.11], [-11.21, 1.59, 13.35], [-11.21, 4.76, 13.35], [0.0, 0.0, 13.35], [0.0, 4.76, 15.6], [0.0, 1.59, 15.6], [-11.21, 3.17, 15.6], [-11.21, 1.59, 17.84], [-11.21, 4.76, 17.84], [0.0, 0.0, 17.84], [0.0, 4.76, 20.08], [0.0, 1.59, 20.08], [-11.21, 3.17, 20.08], [-11.21, 1.58, 22.32], [-11.2, 4.78, 22.3], [-0.01, 0.0, 22.3], [-13.42, 4.76, 24.52], [-0.05, 1.61, 24.52], [-11.21, 3.2, 24.55], [-11.21, 1.33, 26.42], [-11.25, 4.56, 26.91], [-13.45, 0.03, 26.72], [-9.23, 2.5, 39.24], [-7.15, 3.14, 39.48], [-8.29, 0.65, 37.44], [-9.0, 2.54, 37.34], [-9.12, 2.51, 35.32], [-8.45, 0.61, 35.32], [-8.07, 0.61, 33.43], [-8.86, 2.51, 33.28], [-8.9, 2.51, 31.17], [-8.22, 0.62, 31.3], [-8.33, 0.5, 29.22], [-8.93, 2.51, 29.09], [-11.92, 3.77, 39.24], [-9.84, 4.41, 39.48], [-10.98, 1.92, 37.44], [-11.69, 3.81, 37.34], [-11.81, 3.78, 35.32], [-11.14, 1.88, 35.32], [-10.81, 1.99, 33.41], [-11.64, 3.79, 33.26], [-11.69, 3.82, 31.13], [-10.92, 1.92, 31.3], [-10.78, 1.99, 29.41], [-11.55, 3.85, 29.02], [-10.57, 6.3, 39.24], [-8.5, 0.61, 39.48], [-9.63, 4.46, 37.44], [-10.34, 0.0, 37.34], [-10.47, 6.32, 35.32], [-9.8, 4.41, 35.32], [-9.59, 4.38, 33.38], [-10.22, 0.01, 33.3], [-10.09, 0.08, 31.2], [-9.61, 4.43, 31.29], [-9.51, 4.44, 29.37], [-10.33, 0.0, 29.3], [-2.5, 2.5, 39.24], [-0.42, 3.14, 39.48], [-1.56, 0.65, 37.44], [-2.27, 2.54, 37.34], [-2.4, 2.51, 35.32], [-1.72, 0.61, 35.32], [-1.4, 0.68, 33.37], [-2.2, 2.5, 33.25], [-2.33, 2.49, 31.11], [-1.56, 0.61, 31.3], [-1.27, 0.55, 29.34], [-2.14, 2.45, 29.04], [-1.16, 5.03, 39.24], [-12.53, 5.68, 39.48], [-0.22, 3.19, 37.44], [-0.92, 5.08, 37.34], [-1.05, 5.05, 35.32], [-0.38, 3.15, 35.32], [-0.21, 3.11, 33.37], [-0.82, 5.07, 33.29], [-0.71, 5.12, 31.2], [-0.2, 3.13, 31.28], [-0.02, 3.22, 29.4], [-0.88, 4.98, 29.19], [-13.26, 1.23, 39.24], [-11.19, 1.87, 39.48], [-12.32, 5.72, 37.44], [-13.03, 1.27, 37.34], [-13.16, 1.24, 35.32], [-12.49, 5.68, 35.32], [-12.09, 5.69, 33.42], [-12.9, 1.25, 33.31], [-13.05, 1.15, 31.25], [-12.2, 5.72, 31.31], [-12.43, 5.7, 29.31], [-12.86, 1.32, 29.28], [-5.19, 3.77, 39.24], [-3.12, 4.41, 39.48], [-4.25, 1.92, 37.44], [-4.96, 3.81, 37.34], [-5.09, 3.78, 35.32], [-4.41, 1.88, 35.32], [-4.17, 1.92, 33.38], [-4.84, 3.81, 33.26], [-4.78, 3.84, 31.14], [-4.26, 1.85, 31.27], [-4.14, 1.96, 29.35], [-4.85, 3.79, 29.11], [-3.85, 6.3, 39.24], [-1.77, 0.61, 39.48], [-2.91, 4.46, 37.44], [-3.61, 0.0, 37.34], [-3.74, 6.32, 35.32], [-3.07, 4.41, 35.32], [-2.72, 4.4, 33.42], [-3.54, 6.32, 33.32], [-3.66, 6.21, 31.25], [-2.8, 4.41, 31.31], [-2.93, 4.32, 29.38], [-3.4, 6.32, 29.33], [-7.88, 5.03, 39.24], [-5.81, 5.68, 39.48], [-6.94, 3.19, 37.44], [-7.65, 5.08, 37.34], [-7.78, 5.05, 35.32], [-7.11, 3.15, 35.32], [-6.76, 3.18, 33.41], [-7.58, 5.04, 33.27], [-7.62, 5.06, 31.13], [-6.86, 3.15, 31.28], [-7.12, 3.15, 29.36], [-7.54, 5.02, 29.09], [-6.54, 1.23, 39.24], [-4.46, 1.87, 39.48], [-5.6, 5.72, 37.44], [-6.3, 1.27, 37.34], [-6.43, 1.24, 35.32], [-5.76, 5.68, 35.32], [-5.53, 5.67, 33.37], [-6.19, 1.26, 33.27], [-6.35, 1.2, 31.08], [-5.61, 5.68, 31.25], [-5.26, 5.72, 29.26], [-6.23, 1.27, 29.14]], "relaxed_positions_A": [[-8.97, 4.63, 6.69], [-8.97, 1.71, 6.69], [-6.73, 3.17, 6.6], [-6.73, 1.61, 8.85], [-6.73, 4.73, 8.84], [-8.97, 0.0, 8.81], [-8.97, 4.76, 11.11], [-8.97, 1.59, 11.11], [-6.73, 3.17, 11.11], [-6.73, 1.59, 13.35], [-6.73, 4.76, 13.35], [-8.97, 0.0, 13.35], [-8.97, 4.76, 15.6], [-8.97, 1.59, 15.6], [-6.73, 3.17, 15.6], [-6.73, 1.59, 17.84], [-6.73, 4.76, 17.84], [-8.97, 0.0, 17.84], [-8.97, 4.76, 20.08], [-8.97, 1.59, 20.08], [-6.73, 3.17, 20.08], [-6.71, 1.58, 22.33], [-6.73, 4.74, 22.34], [-8.96, -0.0, 22.32], [-8.94, 4.72, 24.58], [-8.9, 1.56, 24.57], [-6.72, 3.13, 24.64], [-6.64, 1.54, 27.05], [-6.81, 4.77, 26.93], [-9.0, -0.08, 26.73], [-4.48, 4.63, 6.69], [-4.48, 1.71, 6.69], [-2.24, 3.17, 6.6], [-2.24, 1.61, 8.85], [-2.24, 4.73, 8.84], [-4.48, 0.0, 8.81], [-4.48, 4.76, 11.11], [-4.48, 1.59, 11.11], [-2.24, 3.17, 11.11], [-2.24, 1.59, 13.35], [-2.24, 4.76, 13.35], [-4.48, 0.0, 13.35], [-4.48, 4.76, 15.6], [-4.48, 1.59, 15.6], [-2.24, 3.17, 15.6], [-2.24, 1.59, 17.84], [-2.24, 4.76, 17.84], [-4.48, 0.0, 17.84], [-4.48, 4.76, 20.08], [-4.48, 1.59, 20.08], [-2.24, 3.17, 20.08], [-2.26, 1.58, 22.33], [-2.25, 4.76, 22.34], [-4.49, 6.33, 22.32], [-4.55, 4.74, 24.57], [-4.52, 1.56, 24.59], [-2.27, 3.17, 24.61], [-2.29, 1.78, 26.96], [-2.18, 5.02, 26.6], [-4.48, 6.33, 26.76], [-13.45, 4.63, 6.69], [-13.45, 1.71, 6.69], [-11.21, 3.17, 6.6], [-11.21, 1.61, 8.85], [-11.21, 4.73, 8.84], [-13.45, 0.0, 8.81], [0.0, 4.76, 11.11], [0.0, 1.59, 11.11], [-11.21, 3.17, 11.11], [-11.21, 1.59, 13.35], [-11.21, 4.76, 13.35], [0.0, 0.0, 13.35], [0.0, 4.76, 15.6], [0.0, 1.59, 15.6], [-11.21, 3.17, 15.6], [-11.21, 1.59, 17.84], [-11.21, 4.76, 17.84], [0.0, 0.0, 17.84], [0.0, 4.76, 20.08], [0.0, 1.59, 20.08], [-11.21, 3.17, 20.08], [-11.21, 1.58, 22.34], [-11.2, 4.77, 22.33], [-0.0, 0.01, 22.32], [-13.42, 4.77, 24.56], [-0.03, 1.63, 24.55], [-11.19, 3.19, 24.59], [-11.19, 1.35, 26.57], [-11.3, 4.58, 26.97], [-13.45, 0.07, 26.75], [-9.19, 2.57, 39.32], [-7.11, 3.21, 39.56], [-8.25, 0.72, 37.52], [-8.95, 2.61, 37.43], [-9.08, 2.58, 35.4], [-8.41, 0.68, 35.4], [-8.07, 0.7, 33.49], [-8.85, 2.6, 33.36], [-8.88, 2.66, 31.3], [-8.29, 0.69, 31.34], [-8.36, 0.51, 29.29], [-8.99, 2.63, 29.21], [-11.88, 3.83, 39.32], [-9.8, 4.48, 39.56], [-10.94, 1.99, 37.52], [-11.65, 3.88, 37.43], [-11.77, 3.85, 35.4], [-11.1, 1.94, 35.4], [-10.79, 2.13, 33.48], [-11.65, 3.88, 33.34], [-11.8, 3.9, 31.18], [-10.95, 2.04, 31.37], [-10.85, 2.05, 29.47], [-11.62, 3.94, 29.06], [-10.53, 6.37, 39.32], [-8.46, 0.67, 39.56], [-9.59, 4.52, 37.52], [-10.3, 0.07, 37.43], [-10.43, 6.38, 35.4], [-9.76, 4.48, 35.4], [-9.62, 4.48, 33.41], [-10.23, 0.12, 33.38], [-10.16, 0.18, 31.28], [-9.69, 4.52, 31.34], [-9.54, 4.71, 29.39], [-10.4, 0.14, 29.31], [-2.46, 2.57, 39.32], [-0.38, 3.21, 39.56], [-1.52, 0.72, 37.52], [-2.23, 2.61, 37.43], [-2.36, 2.58, 35.4], [-1.68, 0.68, 35.4], [-1.4, 0.79, 33.43], [-2.26, 2.58, 33.32], [-2.37, 2.55, 31.14], [-1.57, 0.71, 31.36], [-1.26, 0.59, 29.39], [-2.17, 2.49, 29.02], [-1.11, 5.1, 39.32], [-12.49, 5.75, 39.56], [-0.17, 3.26, 37.52], [-0.88, 5.15, 37.43], [-1.01, 5.12, 35.4], [-0.34, 3.21, 35.4], [-0.32, 3.19, 33.43], [-0.82, 5.17, 33.36], [-0.75, 5.2, 31.26], [-0.27, 3.22, 31.36], [-0.09, 3.31, 29.46], [-0.96, 5.03, 29.2], [-13.22, 1.3, 39.32], [-11.15, 1.94, 39.56], [-12.28, 5.79, 37.52], [-12.99, 1.34, 37.43], [-13.12, 1.31, 35.4], [-12.45, 5.75, 35.4], [-12.1, 5.77, 33.48], [-12.91, 1.33, 33.4], [-13.02, 1.27, 31.37], [-12.23, 5.8, 31.38], [-12.52, 5.81, 29.37], [-12.89, 1.42, 29.35], [-5.15, 3.83, 39.32], [-3.07, 4.48, 39.56], [-4.21, 1.99, 37.52], [-4.92, 3.88, 37.43], [-5.05, 3.85, 35.4], [-4.37, 1.94, 35.4], [-4.31, 1.9, 33.41], [-4.85, 3.89, 33.35], [-4.85, 4.0, 31.26], [-4.29, 1.97, 31.32], [-4.15, 2.09, 29.39], [-4.9, 3.88, 29.18], [-3.81, 6.37, 39.32], [-1.73, 0.67, 39.56], [-2.87, 4.52, 37.52], [-3.57, 0.07, 37.43], [-3.7, 6.38, 35.4], [-3.03, 4.48, 35.4], [-2.7, 4.49, 33.48], [-3.51, 6.38, 33.4], [-3.68, 6.26, 31.38], [-2.82, 4.47, 31.39], [-2.93, 4.32, 29.45], [-3.47, 6.39, 29.45], [-7.84, 5.1, 39.32], [-5.77, 5.75, 39.56], [-6.9, 3.26, 37.52], [-7.61, 5.15, 37.43], [-7.74, 5.12, 35.4], [-7.06, 3.21, 35.4], [-6.76, 3.31, 33.49], [-7.58, 5.13, 33.34], [-7.7, 5.06, 31.21], [-6.87, 3.25, 31.34], [-7.18, 3.24, 29.4], [-7.53, 5.09, 29.13], [-6.5, 1.3, 39.32], [-4.42, 1.94, 39.56], [-5.56, 5.79, 37.52], [-6.26, 1.34, 37.43], [-6.39, 1.31, 35.4], [-5.72, 5.75, 35.4], [-5.49, 5.83, 33.39], [-6.23, 1.37, 33.34], [-6.46, 1.33, 31.14], [-5.68, 5.83, 31.34], [-5.27, 5.75, 29.36], [-6.3, 1.33, 29.21]], "largest_force_eV_per_A": 0.065}, "run_times": ["structure search with the learned potential PET-MAD and D3 (210 atoms): 325 s on 16 vCPUs (Intel Xeon).", "r²SCAN+rVV10 potentials and edges of a bulk crystal in our DFT code (3 atoms): 4 s on 16 vCPUs (AMD EPYC).", "HSE06 band edges of a bulk crystal in our DFT code (3 atoms): 9 s on 16 vCPUs (AMD EPYC).", "r²SCAN+rVV10 relaxation of a slab in our DFT code, 3 runs (90 to 210 atoms): 123 to 2,641 s each on 16 vCPUs (AMD EPYC, Intel Xeon).", "r²SCAN+rVV10 single point of a slab in our DFT code (210 atoms): 375 s on 60 vCPUs (AMD EPYC).", "r²SCAN+rVV10 single point of a slab in our DFT code, 2 runs (90 to 120 atoms): 123 to 200 s each on 16 vCPUs (AMD EPYC)."]}